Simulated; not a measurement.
{"material": "Cmcm InVO₄(001) on P4₂/mnm GeO₂(100)", "family": "junctions of semiconductors and insulators", "design": {"substrate": "GeO2", "film": "InVO4", "fit": 1}, "method": "One abrupt interface between two stoichiometric slabs in vacuum, at 0 K, with the film strained to the substrate. Indices are on the axes of each space group's standard setting. Each crystal was relaxed beforehand in r²SCAN+rVV10 in VASP. The learned potential PET-MAD ranked its faces and endings, and with D3 chose the arrangement, and but for magnetic metals and some other magnets set the film's thinning and inner displacements and each slab's far face, which DFT holds as they are. r²SCAN+rVV10 in our DFT code (PAW, 480 eV, dipole correction) relaxed up to 6 Å on each side of the interface, and the same atoms of each slab alone, for up to three pairs of endings. The values are those of the pair with the highest work of separation less the cost of its two cuts, which is the potential's less what the bare slabs gain in DFT. Band edges are those of the unstrained bulk crystals in HSE06, plus any spin–orbit shift from r²SCAN in VASP, lined up by the atoms' potentials in each slab's middle, and followed to the interface along any field there.", "check_against_measurements": {"summary": "The valence offsets were compared with published measurements on 103 pairs, whatever face was measured, and the conduction offsets on 40, many of them derived from measured gaps. They were 0.91 and 0.93 eV off (root mean square). Half of the valence offsets were within 0.38 eV, but 19 missed by over 1 eV, and the worst by 3.9 eV. Sorted afterwards, those with a face that is said to be made neutral by a partly filled plane, or with a warning of a field, did no better than predicting no change, and those with a gap of over 6 eV were about 1.2 eV off. The work and the dipole are unchecked. About a fifth of the library was added after this comparison: most of its magnets, ordered alloys and semimetals, every crystal of over 24 atoms, and those with Pr, Nd or a noble gas.", "properties": {"valence offset": {"bar": "missed, with a mean error in a change of 0.92 eV, against a bar of 0.35 and 1.76 for predicting no change", "least_change_taken_as_resolved": "0.95 eV"}, "conduction offset": {"bar": "missed, with a mean error in a change of 0.70 eV, against a bar of 0.35 and 1.42 for predicting no change", "least_change_taken_as_resolved": "0.95 eV"}}}, "warnings": ["Nothing tests how far the two crystals would react in time, or whether this interface could be grown. Other faces, endings or oxygen contents can give very different values."], "caution": "Some of these results are doubtful; see the notes after them.", "substrate": {"formula": "GeO2", "space_group": "P4_2/mnm", "lattice_lengths_A": [4.4, 4.4, 2.875], "face": "(100)", "cells_in_the_ending": 1, "outer_planes_before_relaxing": "O, Ge at 0.9 Å, O at 1.7 Å, O at 2.2 Å", "on_the_relaxed_bare_face": "each element's outermost atom lies at a depth of 0.0 Å for O and 1.0 Å for Ge", "hse06_gap_eV": 3.75, "r2scan_rvv10_gap_without_spin_orbit_coupling_eV": 2.51, "spin_orbit_coupling_included": true, "bare_ionisation_energy_eV": 9.57, "bare_electron_affinity_eV": 5.82}, "film": {"formula": "InVO4", "space_group": "Cmcm", "lattice_lengths_A": [5.751, 8.446, 6.621], "face": "(001)", "cells_in_the_ending": 2, "outer_planes_before_relaxing": "InO₂, V₂O₄ at 1.7 Å", "on_the_relaxed_bare_face": "each element's outermost atom lies at a depth of 0.0 Å for O, 0.5 Å for In and 1.6 Å for V", "note": "The lattice lengths are the unstrained crystal's, and the bare levels the strained film's.", "hse06_gap_eV": 4.65, "r2scan_rvv10_gap_without_spin_orbit_coupling_eV": 3.53, "spin_orbit_coupling_included": true, "bare_ionisation_energy_eV": 7.97, "bare_electron_affinity_eV": 3.32}, "fit": "2 cells of InVO₄(001) on 4 of GeO₂(100), with [110] along [01-1], in 50.6 Å² and 168 atoms; the film is strained by +4.2% and +0.0% in the plane and −1.2% along its normal", "values": {"valence_offset_eV": -0.34, "conduction_offset_eV": 0.56, "work_of_separation_J_per_m2": 1.05, "shortest_distance_across_A": 1.87, "interface_dipole_eV": -1.95, "alignment": "straddling (type I), with the lower conduction edge in GeO₂ and the higher valence edge in GeO₂"}, "standard_errors": {}, "definitions": {"valence_offset_eV": "The film's valence edge less the substrate's.", "conduction_offset_eV": "The film's conduction edge less the substrate's.", "work_of_separation_J_per_m2": "The energy to part the interface into two relaxed slabs, with the film still strained.", "shortest_distance_across_A": "The shortest distance between an atom of the substrate and one of the film.", "interface_dipole_eV": "How far joining raises the film's levels against the substrate's, from where a common vacuum level puts them."}, "search": ["the learned potential PET-MAD, with D3's dispersion, relaxed 32 placings, and has a work of separation of 0.98 J/m² for this one", "GeO₂ ends, before relaxing and in one cell of its face, in O, Ge at 0.9 Å, O at 1.7 Å, O at 2.2 Å", "InVO₄(001) is made neutral by a partly filled outer plane, and ends, before relaxing and in 2 cells of its face, in InO₂, V₂O₄ at 1.7 Å"], "other_endings": [], "bonding": "shortest distance across 1.87 Å (O–Ge, the film's atom first); contacts within 1.17 times their covalent radii and 0.7 Å of both atoms' shortest: O–Ge 4.0 per nm² at 1.87–2.09 Å, In–O 4.0 per nm² at 2.10–2.12 Å", "structure": {"cell_A": [[2.875, 4.4, 0.0], [-8.626, 4.4, 0.0], [0.0, 0.0, 51.84]], "symbols": "O Ge O O Ge O O Ge O O Ge O O Ge O O Ge O O Ge O O Ge O O Ge O O Ge O O Ge O O Ge O O Ge O O Ge O O Ge O O Ge O O Ge O O Ge O O Ge O O Ge O O Ge O O Ge O O Ge O O Ge O O Ge O O Ge O O Ge O O Ge O O Ge O O Ge O O Ge O O Ge O In O O V O O V O O O O In In O O V O O V O O O O In In O O V O O V O O O O In In O O V O O V O O O O In In O O V O O V O O O O In In O O V O O V O O O O In", "substrate_atoms": 96, "positions_from_the_learned_potential_A": [[-5.75, 6.0, 6.78], [-4.31, 6.52, 7.76], [-5.75, 7.6, 8.53], [-4.31, 5.32, 9.14], [-5.75, 4.4, 9.95], [-4.31, 7.94, 10.8], [-5.75, 5.74, 11.31], [-4.31, 6.6, 12.16], [-5.75, 7.46, 13.01], [-4.31, 5.26, 13.5], [-5.75, 4.4, 14.36], [-4.31, 7.94, 15.21], [-5.75, 5.74, 15.7], [-4.31, 6.6, 16.56], [-5.75, 7.46, 17.41], [-4.31, 5.26, 17.9], [-5.75, 4.4, 18.76], [-4.31, 7.94, 19.59], [-5.75, 5.73, 20.13], [-4.3, 6.65, 20.97], [-5.76, 7.52, 21.72], [-4.33, 5.42, 22.41], [-5.8, 4.47, 23.4], [-4.35, 7.97, 24.05], [-2.88, 6.0, 6.78], [-1.44, 6.52, 7.76], [-5.75, 3.2, 8.53], [-1.44, 5.32, 9.14], [-2.88, 4.4, 9.95], [-4.31, 3.54, 10.8], [-2.88, 5.74, 11.31], [-1.44, 6.6, 12.16], [-5.75, 3.06, 13.01], [-1.44, 5.26, 13.5], [-2.88, 4.4, 14.36], [-4.31, 3.54, 15.21], [-2.88, 5.74, 15.7], [-1.44, 6.6, 16.56], [-5.75, 3.06, 17.41], [-1.44, 5.26, 17.9], [-2.88, 4.4, 18.76], [-4.32, 3.53, 19.58], [-2.88, 5.71, 20.15], [-4.34, 2.24, 20.94], [-5.74, 3.14, 21.8], [-1.41, 5.42, 22.42], [-2.88, 4.41, 22.89], [-4.16, 3.63, 23.96], [-0.0, 1.6, 6.78], [-7.19, 6.52, 7.76], [0.0, 3.2, 8.53], [-7.19, 5.32, 9.14], [0.0, 0.0, 9.95], [1.44, 3.54, 10.8], [-0.0, 1.34, 11.31], [1.44, 2.2, 12.16], [-0.0, 3.06, 13.01], [-7.19, 5.26, 13.5], [0.0, 0.0, 14.36], [1.44, 3.54, 15.21], [0.0, 1.34, 15.7], [1.44, 2.2, 16.56], [-0.0, 3.06, 17.41], [-7.19, 5.26, 17.9], [0.0, 0.0, 18.76], [1.43, 3.53, 19.6], [0.01, 1.32, 20.14], [1.43, 2.19, 20.99], [-0.02, 3.14, 21.8], [-7.21, 5.39, 22.45], [-5.74, 8.62, 23.15], [1.46, 3.58, 24.04], [-2.88, 1.6, 6.78], [-1.44, 2.12, 7.76], [-2.88, 3.2, 8.53], [-1.44, 0.92, 9.14], [0.0, 4.4, 9.95], [-1.44, 3.54, 10.8], [-0.0, 5.74, 11.31], [-1.44, 2.2, 12.16], [-2.88, 3.06, 13.01], [-1.44, 0.86, 13.5], [-0.0, 4.4, 14.36], [-1.44, 3.54, 15.21], [-0.0, 5.74, 15.7], [-1.44, 2.2, 16.56], [-2.88, 3.06, 17.41], [-1.44, 0.86, 17.9], [-0.0, 4.4, 18.76], [-1.43, 3.53, 19.59], [-0.01, 5.72, 20.13], [-1.42, 2.18, 20.96], [-2.87, 3.12, 21.67], [-1.43, 1.0, 22.45], [0.05, 4.38, 23.27], [-1.57, 3.68, 23.99], [-8.39, 4.36, 44.37], [-0.06, 1.79, 45.06], [-2.65, 5.95, 44.67], [0.06, 2.56, 43.43], [-1.21, 3.51, 43.06], [1.58, 3.45, 43.31], [-2.71, 6.74, 43.28], [-4.33, 7.71, 43.21], [-4.26, 3.41, 43.14], [0.12, 1.22, 42.39], [-2.79, 5.75, 41.9], [-5.66, 7.95, 41.5], [-2.88, 3.71, 41.67], [-2.76, 1.56, 41.26], [-5.73, 5.85, 41.28], [0.05, 4.96, 39.95], [1.56, 3.93, 39.96], [-1.41, 3.95, 39.96], [-5.68, 4.91, 39.91], [-4.23, 3.92, 39.9], [-7.16, 3.89, 39.92], [-2.82, 1.5, 38.59], [-5.7, 5.9, 38.59], [-5.68, 8.05, 38.3], [-2.8, 3.65, 38.3], [0.09, 1.4, 38.01], [-2.78, 5.8, 38.01], [0.06, 2.37, 36.66], [-1.41, 3.39, 36.67], [1.52, 3.4, 36.66], [-2.82, 6.77, 36.66], [-4.29, 7.79, 36.67], [-4.23, 3.4, 36.66], [0.09, 1.4, 35.31], [-2.79, 5.8, 35.31], [-5.68, 8.05, 35.03], [-2.8, 3.65, 35.03], [-2.82, 1.5, 34.74], [-5.7, 5.9, 34.74], [0.08, 4.93, 33.4], [1.55, 3.91, 33.39], [-1.38, 3.9, 33.39], [-5.67, 4.93, 33.4], [-4.2, 3.91, 33.39], [-7.13, 3.9, 33.39], [-2.82, 1.5, 32.04], [-5.7, 5.9, 32.04], [-5.68, 8.05, 31.76], [-2.8, 3.65, 31.76], [0.09, 1.4, 31.47], [-2.78, 5.8, 31.47], [0.09, 2.37, 30.12], [-1.41, 3.37, 30.12], [1.57, 3.36, 30.1], [-2.81, 6.78, 30.14], [-4.28, 7.77, 30.12], [-4.22, 3.4, 30.15], [0.07, 1.39, 28.79], [-2.78, 5.81, 28.8], [-5.61, 8.08, 28.39], [-2.84, 3.7, 28.55], [-2.92, 1.65, 27.7], [-5.61, 6.1, 27.78], [0.03, 4.73, 26.69], [1.38, 3.87, 27.03], [-1.41, 3.75, 26.93], [-5.66, 4.92, 26.61], [-4.17, 3.94, 26.9], [-6.98, 3.97, 26.95], [-0.0, 5.44, 25.04], [-5.66, 5.47, 24.97], [-2.88, 3.06, 25.53]], "relaxed_positions_A": [[-5.75, 6.0, 6.78], [-4.31, 6.52, 7.76], [-5.75, 7.6, 8.53], [-4.31, 5.32, 9.14], [-5.75, 4.4, 9.95], [-4.31, 7.94, 10.8], [-5.75, 5.74, 11.31], [-4.31, 6.6, 12.16], [-5.75, 7.46, 13.01], [-4.31, 5.26, 13.5], [-5.75, 4.4, 14.36], [-4.31, 7.94, 15.21], [-5.75, 5.74, 15.7], [-4.31, 6.6, 16.56], [-5.75, 7.46, 17.41], [-4.31, 5.26, 17.9], [-5.75, 4.4, 18.76], [-4.31, 7.93, 19.59], [-5.75, 5.73, 20.13], [-4.3, 6.64, 20.97], [-5.76, 7.52, 21.72], [-4.33, 5.41, 22.41], [-5.8, 4.46, 23.38], [-4.35, 7.96, 24.04], [-2.88, 6.0, 6.78], [-1.44, 6.52, 7.76], [-5.75, 3.2, 8.53], [-1.44, 5.32, 9.14], [-2.88, 4.4, 9.95], [-4.31, 3.54, 10.8], [-2.88, 5.74, 11.31], [-1.44, 6.6, 12.16], [-5.75, 3.06, 13.01], [-1.44, 5.26, 13.5], [-2.88, 4.4, 14.36], [-4.31, 3.54, 15.21], [-2.88, 5.74, 15.7], [-1.44, 6.6, 16.56], [-5.75, 3.06, 17.41], [-1.44, 5.26, 17.9], [-2.88, 4.4, 18.76], [-4.32, 3.53, 19.58], [-2.88, 5.71, 20.15], [-4.33, 2.23, 20.94], [-5.74, 3.14, 21.79], [-1.41, 5.42, 22.41], [-2.88, 4.4, 22.88], [-4.17, 3.61, 23.94], [-0.0, 1.6, 6.78], [-7.19, 6.52, 7.76], [0.0, 3.2, 8.53], [-7.19, 5.32, 9.14], [0.0, 0.0, 9.95], [1.44, 3.54, 10.8], [-0.0, 1.34, 11.31], [1.44, 2.2, 12.16], [0.0, 3.06, 13.01], [-7.19, 5.26, 13.5], [0.0, 0.0, 14.36], [1.44, 3.54, 15.21], [0.0, 1.34, 15.7], [1.44, 2.2, 16.56], [0.0, 3.06, 17.41], [-7.19, 5.26, 17.9], [0.0, 0.0, 18.76], [1.44, 3.54, 19.6], [0.01, 1.31, 20.14], [1.43, 2.19, 20.99], [-0.02, 3.14, 21.79], [-7.21, 5.39, 22.45], [-5.74, 8.63, 23.15], [1.46, 3.58, 24.04], [-2.88, 1.6, 6.78], [-1.44, 2.12, 7.76], [-2.88, 3.2, 8.53], [-1.44, 0.92, 9.14], [0.0, 4.4, 9.95], [-1.44, 3.54, 10.8], [-0.0, 5.74, 11.31], [-1.44, 2.2, 12.16], [-2.88, 3.06, 13.01], [-1.44, 0.86, 13.5], [0.0, 4.4, 14.36], [-1.44, 3.54, 15.21], [0.0, 5.74, 15.7], [-1.44, 2.2, 16.56], [-2.88, 3.06, 17.41], [-1.44, 0.86, 17.9], [0.0, 4.4, 18.76], [-1.43, 3.53, 19.59], [-0.0, 5.72, 20.13], [-1.42, 2.18, 20.96], [-2.87, 3.13, 21.66], [-1.43, 1.0, 22.44], [0.04, 4.38, 23.25], [-1.56, 3.66, 23.97], [-8.4, 4.36, 44.36], [-0.06, 1.79, 45.04], [-2.66, 5.95, 44.66], [0.05, 2.56, 43.41], [-1.22, 3.51, 43.04], [1.57, 3.45, 43.29], [-2.72, 6.74, 43.27], [-4.34, 7.71, 43.19], [-4.27, 3.41, 43.12], [0.11, 1.22, 42.37], [-2.8, 5.75, 41.88], [-5.67, 7.95, 41.49], [-2.88, 3.71, 41.65], [-2.76, 1.56, 41.24], [-5.73, 5.85, 41.26], [0.05, 4.96, 39.93], [1.55, 3.93, 39.95], [-1.41, 3.95, 39.94], [-5.69, 4.91, 39.89], [-4.24, 3.92, 39.88], [-7.16, 3.89, 39.9], [-2.83, 1.5, 38.57], [-5.7, 5.9, 38.57], [-5.69, 8.05, 38.28], [-2.81, 3.65, 38.28], [0.08, 1.4, 38.0], [-2.79, 5.8, 38.0], [0.05, 2.37, 36.65], [-1.42, 3.39, 36.65], [1.51, 3.4, 36.65], [-2.82, 6.77, 36.65], [-4.29, 7.79, 36.65], [-4.24, 3.4, 36.65], [0.08, 1.4, 35.3], [-2.8, 5.8, 35.3], [-5.69, 8.05, 35.01], [-2.81, 3.65, 35.01], [-2.83, 1.5, 34.73], [-5.7, 5.9, 34.73], [0.08, 4.93, 33.38], [1.55, 3.91, 33.38], [-1.38, 3.9, 33.38], [-5.67, 4.93, 33.38], [-4.2, 3.91, 33.38], [-7.14, 3.9, 33.38], [-2.83, 1.5, 32.03], [-5.7, 5.9, 32.03], [-5.69, 8.05, 31.74], [-2.81, 3.65, 31.74], [0.08, 1.4, 31.46], [-2.79, 5.8, 31.46], [0.08, 2.37, 30.1], [-1.41, 3.37, 30.11], [1.55, 3.37, 30.09], [-2.82, 6.78, 30.12], [-4.28, 7.78, 30.11], [-4.23, 3.41, 30.13], [0.06, 1.39, 28.77], [-2.79, 5.82, 28.77], [-5.62, 8.08, 28.39], [-2.85, 3.7, 28.54], [-2.92, 1.64, 27.72], [-5.62, 6.08, 27.8], [0.02, 4.73, 26.7], [1.37, 3.85, 27.03], [-1.42, 3.75, 26.92], [-5.67, 4.93, 26.61], [-4.18, 3.93, 26.89], [-6.99, 3.97, 26.95], [-0.02, 5.45, 25.05], [-5.65, 5.46, 24.96], [-2.89, 3.07, 25.51]], "largest_force_eV_per_A": 0.126}, "notes_on_the_results": {"warnings": ["Alone, the slab of InVO₄ has states deep in its gap, as a face that isn't fully reconstructed does. Its bare levels, the dipole and the work may therefore be far from a real surface's, and so may the line-up where the crystals hardly bond.", "Alone, the slab of InVO₄ has rearranged, moving an atom of O by 1.5 Å. Its bare levels are that slab's, and the work is measured against it."]}, "run_times": ["structure search with the learned potential PET-MAD and D3 (168 atoms): 424 s on 16 vCPUs (AMD EPYC).", "r²SCAN+rVV10 potentials and edges of a bulk crystal in our DFT code, 2 runs (6 to 12 atoms): 4 to 9 s each on 16 vCPUs (AMD EPYC).", "HSE06 band edges of a bulk crystal in our DFT code, 2 runs (6 to 12 atoms): 5 to 11 s each on 16 vCPUs (AMD EPYC, Intel Xeon).", "r²SCAN+rVV10 relaxation of a slab in our DFT code, 3 runs (72 to 168 atoms): 57 to 440 s each on 16 vCPUs (AMD EPYC, Intel Xeon).", "r²SCAN+rVV10 single point of a slab in our DFT code, 3 runs (72 to 168 atoms): 21 to 277 s each on 16 vCPUs (AMD EPYC, Intel Xeon)."]}